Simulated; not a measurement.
{"material": "P6₃/mmc RhTe(10-11) on P-1 Mg₂V₂O₇(001)", "family": "metals on semiconductors and insulators", "design": {"substrate": "Mg2V2O7", "film": "RhTe", "fit": 1}, "method": "One abrupt interface between two stoichiometric slabs in vacuum, at 0 K, with the film strained to the substrate. Indices are on the axes of each space group's standard setting. Each crystal was relaxed beforehand in r²SCAN+rVV10 in VASP. The learned potential PET-MAD ranked its faces and endings, and with D3 chose the arrangement, and but for magnetic metals and some other magnets set the film's thinning and inner displacements and each slab's far face, which DFT holds as they are. r²SCAN+rVV10 in our DFT code (PAW, 480 eV, dipole correction) relaxed up to 6 Å on each side of the interface, and the same atoms of each slab alone, for up to three pairs of endings. The values are those of the pair with the highest work of separation less the cost of its two cuts, which is the potential's less what the bare slabs gain in DFT. Band edges are those of the unstrained bulk crystals in HSE06, plus any spin–orbit shift from r²SCAN in VASP, lined up by the atoms' potentials in each slab's middle, and followed to the interface along any field there.", "check_against_measurements": {"summary": "The barriers were compared with published measurements on 249 pairs, whatever face was measured and with a pair's two barriers related by its measured gap, and were 0.45 eV off for electrons and 0.53 for holes (root mean square), with the largest misses on wide gaps. Their differences between two substrates under one metal beat predicting none, though for electrons only narrowly without the gaps of over 5 eV, but those between two metals on one substrate didn't: they were 0.44 eV off against 0.38, though 70% of those measured at 0.2 eV or more had the right sign. The works were compared with those of 62 pairs, mostly from liquid drops on ceramics or glass and then raised by 28% (the median by which the solid metals' calculated surface energies exceed their liquids' measured surface tensions), and were 0.76 J/m² too high on average, most of all on nitrides, SiC and diamond, and their differences were worse than predicting none (1.04 against 0.54 J/m²). The dipole is unchecked. Where two metals' barriers were calculated to differ by 0.65 eV or more, the measured difference was typically a third of that, so a ranking of metals is the calculation's, and may not hold in real contacts. The 25 electron barriers that were calculated at 0.6 eV or less, with 1.5 eV or more for holes, were 0.5 eV too low on average. About a fifth of the library was added after this comparison: most of its magnets, ordered alloys and semimetals, every crystal of over 24 atoms, and those with Pr, Nd or a noble gas. Eleven electron barriers with those metals, seven of them Cr's, were then 0.77 eV off, or 0.43 without Cr on BN, which was 2.2 eV too low. Three more were stopped unfinished.", "properties": {"electron barrier": {"bar": "missed, with an error in a change of substrate of 0.63 eV, against a bar of 0.40 and 1.31 for predicting no change", "least_change_taken_as_resolved": "0.65 eV"}, "hole barrier": {"bar": "missed, with an error in a change of substrate of 0.80 eV, against a bar of 0.40 and 1.71 for predicting no change", "least_change_taken_as_resolved": "0.8 eV"}}, "failed": {"a barrier's change between two metals on one substrate": "an error of 0.44 eV, against a bar of 0.40 and 0.38 for predicting no change", "work of separation": "an error in a change of 1.04 J/m², against a bar of 0.45 and 0.54 for predicting no change"}}, "known_limit": "Against measurements of liquid metals on crystals with a gap, this method's works of separation did worse than predicting no change. They are those of ideal, clean faces, and can be many times the measured ones, above all on diamond, SiC and nitrides.", "warnings": ["Nothing tests how far the two crystals would react in time, or whether this interface could be grown. Other faces, endings or oxygen contents can give very different values."], "caution": "Some of these results are doubtful; see the notes after them.", "substrate": {"formula": "Mg2V2O7", "space_group": "P-1", "lattice_lengths_A": [4.923, 5.367, 10.513], "face": "(001)", "cells_in_the_ending": 1, "outer_planes_before_relaxing": "O₂, Mg at 0.4 Å, V at 0.9 Å, O₂ at 1.8 Å", "on_the_relaxed_bare_face": "each element's outermost atom lies at a depth of 0.0 Å for O, 0.6 Å for Mg and 1.0 Å for V", "hse06_gap_eV": 4.22, "r2scan_rvv10_gap_without_spin_orbit_coupling_eV": 3.02, "spin_orbit_coupling_included": false, "bare_ionisation_energy_eV": 8.21, "bare_electron_affinity_eV": 3.99}, "film": {"formula": "RhTe", "space_group": "P6_3/mmc", "lattice_lengths_A": [4.006, 4.006, 5.693], "face": "(10-11)", "cells_in_the_ending": 1, "outer_planes_before_relaxing": "Rh, RhTe at 1.4 Å, Te at 1.7 Å, Rh at 3.0 Å", "on_the_relaxed_bare_face": "each element's outermost atom lies at a depth of 0.0 Å for Rh and 0.3 Å for Te", "note": "The lattice lengths are the unstrained crystal's, and the bare levels the strained film's.", "bare_work_function_eV": 4.54}, "fit": "4 cells of RhTe(10-11) on 4 of Mg₂V₂O₇(001), with [11-2-3] along [110], in 104.5 Å² and 240 atoms; the film is strained by +2.7% and −4.7% in the plane and +2.2% along its normal", "values": {"electron_barrier_eV": 0.45, "hole_barrier_eV": 3.77, "work_of_separation_J_per_m2": 0.45, "shortest_distance_across_A": 2.12, "interface_dipole_eV": 0.09}, "standard_errors": {"electron_barrier_eV": 0.2, "hole_barrier_eV": 0.2, "interface_dipole_eV": 0.2}, "definitions": {"electron_barrier_eV": "The substrate's conduction edge less the Fermi level.", "hole_barrier_eV": "The Fermi level less the substrate's valence edge.", "work_of_separation_J_per_m2": "The energy to part the interface into two relaxed slabs, with the film still strained.", "shortest_distance_across_A": "The shortest distance between an atom of the substrate and one of the film.", "interface_dipole_eV": "How far joining raises the film's levels against the substrate's, from where a common vacuum level puts them.", "standard_errors": "Rough allowances for tied endings, a field in a slab, charge in r²SCAN's bands or a semimetal's gap on the k-mesh. They aren't statistical, and leave out the method's own error."}, "search": ["the learned potential PET-MAD, with D3's dispersion, relaxed 32 placings of 2 pairs of endings, and has a work of separation of 0.71 J/m² for this one", "Mg₂V₂O₇ ends, before relaxing and in one cell of its face, in O₂, Mg at 0.4 Å, V at 0.9 Å, O₂ at 1.8 Å", "RhTe ends, before relaxing and in one cell of its face, in Rh, RhTe at 1.4 Å, Te at 1.7 Å, Rh at 3.0 Å"], "other_endings": ["in the same DFT with RhTe ending in RhTe, Te at 0.5 Å, Rh at 1.7 Å, RhTe at 3.1 Å, which ranks 0.25 J/m² behind: electron barrier 0.70 eV, hole barrier 3.53 eV, dipole +0.10 eV and work of separation 0.37 J/m², with a bare work function of 4.79 eV for RhTe and Rh–O nearest across (its joined cell's furthest atom, of O, moved 0.58 Å)"], "bonding": "shortest distance across 2.12 Å (Rh–O, the film's atom first); contacts within 1.17 times their covalent radii and 0.7 Å of both atoms' shortest: Rh–O 4.8 per nm² at 2.12–2.28 Å, Rh–V 1.0 per nm² at 2.67 Å, Rh–Mg 1.9 per nm² at 2.75–3.24 Å, Te–Mg 1.0 per nm² at 3.10 Å", "structure": {"cell_A": [[4.139, 5.309, 0.0], [-11.415, 10.618, 0.0], [0.0, 0.0, 44.8]], "symbols": "O O Mg V O O O V Mg O O O O Mg V O O O V Mg O O O O Mg V O O O V Mg O O O O Mg V O O O V Mg O O O O Mg V O O O V Mg O O O O Mg V O O O V Mg O O O O Mg V O O O V Mg O O O O Mg V O O O V Mg O O O O Mg V O O O V Mg O O O O Mg V O O O V Mg O O O O Mg V O O O V Mg O O O O Mg V O O O V Mg O O O O Mg V O O O V Mg O O O O Mg V O O O V Mg O O O O Mg V O O O V Mg O O O O Mg V O O O V Mg O O Te Rh Te Rh Te Rh Te Rh Te Rh Te Rh Te Rh Te Rh Te Rh Te Rh Te Rh Te Rh Te Rh Te Rh Te Rh Te Rh Te Rh Te Rh Te Rh Te Rh Te Rh Te Rh Te Rh Te Rh Te Rh Te Rh Te Rh Te Rh Te Rh Te Rh Te Rh Te Rh", "substrate_atoms": 176, "positions_from_the_learned_potential_A": [[-3.07, 8.42, 6.64], [-4.74, 6.16, 6.9], [-1.68, 9.79, 7.21], [-4.16, 7.58, 7.59], [-5.43, 8.57, 8.18], [-2.83, 10.46, 8.58], [-3.47, 7.34, 9.26], [-2.5, 5.98, 9.91], [-4.97, 8.35, 10.4], [-1.12, 6.59, 10.69], [-4.23, 10.21, 10.84], [-1.52, 9.16, 11.67], [-3.8, 7.45, 11.93], [-4.86, 5.69, 12.14], [-2.44, 8.16, 12.7], [-1.39, 6.87, 13.39], [-2.94, 9.07, 13.97], [-5.32, 10.56, 14.14], [-5.62, 6.33, 14.95], [-4.14, 9.55, 15.46], [-4.83, 7.65, 15.62], [-2.13, 5.88, 15.88], [-5.47, 10.56, 16.72], [-2.77, 8.79, 16.97], [-3.45, 6.89, 17.14], [-1.98, 10.11, 17.65], [-2.28, 5.88, 18.45], [-4.66, 7.37, 18.62], [-6.21, 9.57, 19.2], [-5.16, 8.27, 19.89], [-1.95, 5.44, 20.46], [-3.81, 9.01, 20.69], [-1.17, 7.27, 20.92], [-3.35, 6.2, 21.89], [-1.51, 9.83, 21.99], [-2.64, 8.09, 22.04], [-5.0, 10.35, 22.71], [-3.94, 9.0, 23.37], [-4.77, 5.89, 24.19], [-2.27, 7.87, 25.12], [-3.52, 8.95, 25.13], [-0.97, 6.53, 25.73], [-3.0, 10.47, 25.81], [-4.85, 8.34, 26.04], [-8.0, 8.42, 6.64], [-5.52, 11.47, 6.9], [-6.6, 9.79, 7.21], [-4.94, 12.89, 7.59], [-6.21, 13.88, 8.18], [-7.75, 10.46, 8.58], [-4.25, 12.65, 9.26], [-3.29, 11.29, 9.91], [-5.75, 13.66, 10.4], [-6.04, 6.59, 10.69], [-9.15, 10.21, 10.84], [-6.45, 9.16, 11.67], [-4.58, 12.76, 11.93], [-5.65, 11.0, 12.14], [-7.36, 8.16, 12.7], [-6.31, 6.87, 13.39], [-7.86, 9.07, 13.97], [-10.25, 10.56, 14.14], [-6.4, 11.64, 14.95], [-9.07, 9.55, 15.46], [-5.62, 12.96, 15.62], [-2.91, 11.19, 15.88], [-10.39, 10.56, 16.72], [-7.69, 8.79, 16.97], [-4.24, 12.2, 17.14], [-6.9, 10.11, 17.65], [-3.06, 11.19, 18.45], [-5.44, 12.68, 18.62], [-6.99, 14.88, 19.2], [-5.94, 13.58, 19.89], [-2.73, 10.75, 20.46], [-8.71, 8.97, 20.66], [-6.07, 7.27, 20.92], [-4.12, 11.5, 21.82], [-6.44, 9.83, 21.96], [-7.56, 8.08, 22.14], [-10.06, 10.48, 22.65], [-9.09, 9.09, 23.28], [-5.41, 11.08, 24.12], [-7.1, 7.92, 24.37], [-8.38, 8.91, 24.91], [-5.97, 6.75, 25.44], [-7.9, 10.4, 25.59], [-5.31, 13.39, 25.88], [-8.78, 13.73, 6.64], [-10.44, 11.47, 6.9], [-7.38, 15.1, 7.21], [1.55, 2.27, 7.59], [0.28, 3.26, 8.18], [2.88, 5.15, 8.58], [-9.18, 12.65, 9.26], [-8.21, 11.29, 9.91], [0.74, 3.04, 10.4], [-6.82, 11.9, 10.69], [1.48, 4.9, 10.84], [-7.23, 14.47, 11.67], [-9.5, 12.76, 11.93], [-10.57, 11.0, 12.14], [-8.15, 13.47, 12.7], [-7.1, 12.18, 13.39], [2.77, 3.76, 13.97], [0.38, 5.25, 14.14], [0.09, 1.02, 14.95], [1.56, 4.24, 15.46], [0.87, 2.35, 15.62], [-7.84, 11.19, 15.88], [0.24, 5.25, 16.72], [-8.47, 14.09, 16.97], [-9.16, 12.2, 17.14], [3.73, 4.8, 17.65], [-7.98, 11.19, 18.45], [1.05, 2.06, 18.62], [-0.5, 4.26, 19.2], [0.55, 2.97, 19.89], [-7.66, 10.75, 20.46], [1.89, 3.67, 20.71], [-6.85, 12.57, 20.93], [-9.1, 11.54, 21.72], [-7.3, 15.16, 21.89], [-8.32, 13.38, 22.12], [0.56, 5.19, 22.83], [1.5, 3.79, 23.53], [-10.52, 11.29, 23.99], [-7.75, 13.13, 24.17], [2.42, 3.37, 24.99], [-6.61, 11.97, 25.3], [3.03, 4.74, 25.74], [1.59, 2.31, 26.07], [-2.29, 3.11, 6.64], [0.19, 6.16, 6.9], [-0.89, 4.48, 7.21], [0.77, 7.58, 7.59], [-0.5, 8.57, 8.18], [-2.04, 5.15, 8.58], [1.45, 7.34, 9.26], [2.42, 5.98, 9.91], [-0.05, 8.35, 10.4], [-0.33, 1.28, 10.69], [-3.45, 4.9, 10.84], [-0.74, 3.85, 11.67], [1.13, 7.45, 11.93], [0.06, 5.69, 12.14], [-1.66, 2.86, 12.7], [-0.61, 1.56, 13.39], [-2.16, 3.76, 13.97], [-4.54, 5.25, 14.14], [-0.7, 6.33, 14.95], [-3.36, 4.24, 15.46], [0.09, 7.65, 15.62], [2.79, 5.88, 15.88], [-4.69, 5.25, 16.72], [-1.98, 3.48, 16.97], [1.47, 6.89, 17.14], [-1.19, 4.8, 17.65], [2.65, 5.88, 18.45], [0.26, 7.37, 18.62], [-1.29, 9.57, 19.2], [-0.23, 8.27, 19.89], [2.97, 5.44, 20.46], [-3.02, 3.68, 20.67], [-0.4, 1.97, 20.92], [1.55, 6.21, 21.89], [-0.78, 4.55, 21.99], [-1.87, 2.79, 22.09], [-4.28, 5.11, 22.82], [-3.26, 3.72, 23.39], [0.03, 6.06, 24.12], [-1.3, 2.47, 24.78], [-2.62, 3.48, 25.08], [-0.08, 1.18, 25.57], [-2.14, 4.93, 25.72], [0.36, 8.04, 26.1], [0.43, 6.24, 38.16], [-2.09, 5.31, 37.68], [-0.68, 3.12, 37.76], [-1.23, 7.61, 36.45], [-2.02, 5.48, 35.1], [-0.65, 3.22, 34.99], [0.93, 7.53, 34.76], [0.15, 5.38, 33.42], [-0.61, 3.26, 31.96], [0.97, 7.59, 31.99], [-1.58, 6.61, 31.69], [-2.6, 4.52, 30.43], [0.89, 7.55, 29.3], [-1.46, 6.49, 28.94], [0.19, 4.7, 27.97], [-0.74, 8.8, 27.73], [-7.1, 15.53, 38.16], [1.79, 3.98, 37.68], [-8.2, 12.41, 37.76], [2.66, 6.28, 36.45], [1.87, 4.16, 35.1], [-8.18, 12.51, 34.99], [0.68, 0.89, 34.76], [-7.38, 14.67, 33.42], [-8.13, 12.49, 32.17], [-10.64, 11.56, 31.94], [2.37, 5.29, 31.7], [1.75, 3.07, 30.41], [-10.44, 11.51, 29.11], [2.48, 5.38, 29.04], [-7.62, 13.68, 28.65], [-0.76, 2.75, 29.17], [-7.35, 8.9, 38.16], [-5.73, 13.27, 37.68], [-4.31, 11.09, 37.76], [-9.01, 10.27, 36.45], [-5.66, 13.45, 35.1], [-4.29, 11.19, 34.99], [-6.84, 10.19, 34.76], [-7.63, 8.04, 33.42], [-4.28, 11.18, 32.16], [-6.77, 10.25, 32.03], [-9.29, 9.26, 31.66], [-6.01, 12.37, 30.38], [-6.7, 10.36, 28.8], [-9.15, 9.25, 29.0], [-3.74, 12.29, 28.62], [-8.45, 11.62, 27.32], [-3.46, 7.57, 38.16], [-5.98, 6.64, 37.68], [-4.56, 4.45, 37.76], [-5.12, 8.94, 36.45], [-5.91, 6.81, 35.1], [-4.54, 4.55, 34.99], [-2.95, 8.86, 34.76], [-3.74, 6.71, 33.42], [-4.56, 4.56, 32.18], [-2.89, 8.91, 31.94], [-5.43, 7.99, 31.64], [-2.19, 11.13, 30.42], [-2.85, 8.9, 29.16], [-5.33, 7.94, 28.97], [-3.97, 5.75, 28.5], [-4.48, 10.14, 27.37]], "relaxed_positions_A": [[-3.07, 8.42, 6.64], [-4.74, 6.16, 6.9], [-1.68, 9.79, 7.21], [-4.16, 7.58, 7.59], [-5.43, 8.57, 8.18], [-2.83, 10.46, 8.58], [-3.47, 7.34, 9.26], [-2.5, 5.98, 9.91], [-4.97, 8.35, 10.4], [-1.12, 6.59, 10.69], [-4.23, 10.21, 10.84], [-1.52, 9.16, 11.67], [-3.8, 7.45, 11.93], [-4.86, 5.69, 12.14], [-2.44, 8.16, 12.7], [-1.39, 6.87, 13.39], [-2.94, 9.07, 13.97], [-5.32, 10.56, 14.14], [-5.62, 6.33, 14.95], [-4.14, 9.55, 15.46], [-4.83, 7.65, 15.62], [-2.13, 5.88, 15.88], [-5.47, 10.56, 16.72], [-2.77, 8.79, 16.97], [-3.45, 6.89, 17.14], [-1.98, 10.11, 17.65], [-2.28, 5.88, 18.45], [-4.66, 7.37, 18.62], [-6.21, 9.57, 19.2], [-5.16, 8.27, 19.89], [-1.95, 5.44, 20.46], [-3.8, 9.0, 20.67], [-1.17, 7.27, 20.91], [-3.34, 6.2, 21.87], [-1.51, 9.83, 21.95], [-2.64, 8.09, 22.05], [-5.01, 10.37, 22.71], [-3.95, 9.02, 23.35], [-4.78, 5.89, 24.15], [-2.24, 7.9, 25.05], [-3.51, 8.95, 25.12], [-0.97, 6.56, 25.74], [-2.99, 10.47, 25.8], [-4.82, 8.27, 26.02], [-8.0, 8.42, 6.64], [-5.52, 11.47, 6.9], [-6.6, 9.79, 7.21], [-4.94, 12.89, 7.59], [-6.21, 13.88, 8.18], [-7.75, 10.46, 8.58], [-4.25, 12.65, 9.26], [-3.29, 11.29, 9.91], [-5.75, 13.66, 10.4], [-6.04, 6.59, 10.69], [-9.15, 10.21, 10.84], [-6.45, 9.16, 11.67], [-4.58, 12.76, 11.93], [-5.65, 11.0, 12.14], [-7.36, 8.16, 12.7], [-6.31, 6.87, 13.39], [-7.86, 9.07, 13.97], [-10.25, 10.56, 14.14], [-6.4, 11.64, 14.95], [-9.07, 9.55, 15.46], [-5.62, 12.96, 15.62], [-2.91, 11.19, 15.88], [-10.39, 10.56, 16.72], [-7.69, 8.79, 16.97], [-4.24, 12.2, 17.14], [-6.9, 10.11, 17.65], [-3.06, 11.19, 18.45], [-5.44, 12.68, 18.62], [-6.99, 14.88, 19.2], [-5.94, 13.58, 19.89], [-2.73, 10.75, 20.46], [-8.71, 8.96, 20.65], [-6.07, 7.27, 20.92], [-4.12, 11.51, 21.81], [-6.44, 9.83, 21.93], [-7.55, 8.08, 22.17], [-10.06, 10.5, 22.65], [-9.09, 9.12, 23.27], [-5.43, 11.09, 24.12], [-7.09, 7.9, 24.31], [-8.37, 8.9, 24.9], [-5.97, 6.74, 25.43], [-7.87, 10.38, 25.59], [-5.29, 13.4, 25.89], [-8.78, 13.73, 6.64], [-10.44, 11.47, 6.9], [-7.38, 15.1, 7.21], [1.55, 2.27, 7.59], [0.28, 3.26, 8.18], [2.88, 5.15, 8.58], [-9.18, 12.65, 9.26], [-8.21, 11.29, 9.91], [0.74, 3.04, 10.4], [-6.82, 11.9, 10.69], [1.48, 4.9, 10.84], [-7.23, 14.47, 11.67], [-9.5, 12.76, 11.93], [-10.57, 11.0, 12.14], [-8.15, 13.47, 12.7], [-7.1, 12.18, 13.39], [2.77, 3.76, 13.97], [0.38, 5.25, 14.14], [0.09, 1.02, 14.95], [1.56, 4.24, 15.46], [0.87, 2.35, 15.62], [-7.84, 11.19, 15.88], [0.24, 5.25, 16.72], [-8.47, 14.09, 16.97], [-9.16, 12.2, 17.14], [3.73, 4.8, 17.65], [-7.98, 11.19, 18.45], [1.05, 2.06, 18.62], [-0.5, 4.26, 19.2], [0.55, 2.97, 19.89], [-7.66, 10.75, 20.46], [1.89, 3.66, 20.69], [-6.85, 12.57, 20.92], [-9.1, 11.55, 21.7], [-7.29, 15.16, 21.88], [-8.32, 13.39, 22.14], [0.57, 5.19, 22.82], [1.53, 3.81, 23.51], [-10.53, 11.32, 23.98], [-7.74, 13.11, 24.16], [2.45, 3.37, 24.99], [-6.6, 11.98, 25.36], [3.06, 4.73, 25.74], [1.59, 2.32, 26.07], [-2.29, 3.11, 6.64], [0.19, 6.16, 6.9], [-0.89, 4.48, 7.21], [0.77, 7.58, 7.59], [-0.5, 8.57, 8.18], [-2.04, 5.15, 8.58], [1.45, 7.34, 9.26], [2.42, 5.98, 9.91], [-0.05, 8.35, 10.4], [-0.33, 1.28, 10.69], [-3.45, 4.9, 10.84], [-0.74, 3.85, 11.67], [1.13, 7.45, 11.93], [0.06, 5.69, 12.14], [-1.66, 2.86, 12.7], [-0.61, 1.56, 13.39], [-2.16, 3.76, 13.97], [-4.54, 5.25, 14.14], [-0.7, 6.33, 14.95], [-3.36, 4.24, 15.46], [0.09, 7.65, 15.62], [2.79, 5.88, 15.88], [-4.69, 5.25, 16.72], [-1.98, 3.48, 16.97], [1.47, 6.89, 17.14], [-1.19, 4.8, 17.65], [2.65, 5.88, 18.45], [0.26, 7.37, 18.62], [-1.29, 9.57, 19.2], [-0.23, 8.27, 19.89], [2.97, 5.44, 20.46], [-3.01, 3.67, 20.66], [-0.4, 1.97, 20.91], [1.56, 6.21, 21.87], [-0.77, 4.54, 21.97], [-1.85, 2.78, 22.13], [-4.28, 5.11, 22.79], [-3.28, 3.73, 23.37], [0.04, 6.06, 24.1], [-1.29, 2.47, 24.68], [-2.6, 3.48, 25.05], [-0.09, 1.19, 25.58], [-2.11, 4.93, 25.68], [0.4, 8.05, 26.09], [0.42, 6.23, 38.1], [-2.11, 5.3, 37.61], [-0.69, 3.11, 37.69], [-1.24, 7.6, 36.38], [-2.03, 5.47, 35.03], [-0.66, 3.21, 34.92], [0.92, 7.52, 34.69], [0.14, 5.37, 33.36], [-0.64, 3.23, 31.95], [0.96, 7.59, 31.94], [-1.59, 6.6, 31.65], [-2.65, 4.55, 30.41], [0.88, 7.62, 29.23], [-1.47, 6.53, 28.94], [0.18, 4.75, 27.97], [-0.77, 8.84, 27.67], [-7.11, 15.52, 38.1], [1.78, 3.97, 37.61], [-8.21, 12.4, 37.69], [2.65, 6.27, 36.38], [1.86, 4.14, 35.03], [-8.19, 12.5, 34.92], [0.67, 0.88, 34.69], [-7.39, 14.66, 33.36], [-8.16, 12.48, 32.12], [-10.67, 11.53, 31.82], [2.33, 5.27, 31.66], [1.75, 3.06, 30.35], [-10.5, 11.52, 29.05], [2.48, 5.43, 29.06], [-7.61, 13.67, 28.63], [-0.78, 2.77, 29.11], [-7.36, 8.89, 38.1], [-5.74, 13.26, 37.61], [-4.32, 11.08, 37.69], [-9.02, 10.25, 36.38], [-5.67, 13.44, 35.03], [-4.3, 11.17, 34.92], [-6.85, 10.17, 34.69], [-7.64, 8.03, 33.36], [-4.3, 11.16, 32.13], [-6.79, 10.25, 31.99], [-9.31, 9.24, 31.63], [-6.03, 12.37, 30.36], [-6.71, 10.36, 28.78], [-9.15, 9.28, 29.01], [-3.75, 12.29, 28.57], [-8.49, 11.62, 27.33], [-3.47, 7.56, 38.1], [-5.99, 6.63, 37.61], [-4.57, 4.44, 37.69], [-5.13, 8.93, 36.38], [-5.92, 6.8, 35.03], [-4.55, 4.54, 34.92], [-2.96, 8.85, 34.69], [-3.75, 6.7, 33.36], [-4.59, 4.54, 32.15], [-2.91, 8.89, 31.9], [-5.46, 7.98, 31.63], [-2.22, 11.15, 30.41], [-2.85, 8.92, 29.13], [-5.35, 8.0, 29.01], [-4.01, 5.8, 28.49], [-4.5, 10.11, 27.32]], "largest_force_eV_per_A": 0.045}, "notes_on_the_results": {"warnings": ["The Fermi level has reached r²SCAN's own conduction band, whose carriers hold it back, so the barriers are less sure. The edges are read just behind the relaxed atoms.", "The joined cell has rearranged, moving an atom of Rh in RhTe by 1.9 Å, and another search could end elsewhere.", "Alone, the slab of RhTe has rearranged, moving an atom of Rh by 2.4 Å, much as in the joined cell. Its bare levels are that slab's, and the work is measured against it."]}, "run_times": ["structure search with the learned potential PET-MAD and D3 (240 atoms): 789 s on 16 vCPUs (AMD EPYC).", "r²SCAN+rVV10 potentials and edges of a bulk crystal in our DFT code (22 atoms): 8 s on 16 vCPUs (AMD EPYC).", "HSE06 band edges of a bulk crystal in our DFT code (22 atoms): 21 s on 16 vCPUs (Intel Xeon).", "r²SCAN+rVV10 relaxation of a slab in our DFT code, 5 runs (64 to 240 atoms): 208 to 4,469 s each on 16 vCPUs (Intel Xeon).", "r²SCAN+rVV10 single point of a slab in our DFT code, 2 runs (240 atoms): 428 to 449 s each on 60 vCPUs (Intel Xeon).", "r²SCAN+rVV10 single point of a slab in our DFT code, 3 runs (64 to 176 atoms): 76 to 588 s each on 16 vCPUs (Intel Xeon)."]}